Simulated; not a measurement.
{"formula": "SrGaSbO", "space_group": "P6_3mc", "property": "quasiparticle band gap", "method": {"name": "G₀W₀ from r²SCAN, without phonons or spin–orbit coupling, but for the values that name the coupling", "program": "dft", "known_error": "In our tests on 25 oxides such as SnO₂, CaO and LaAlO₃, G₀W₀ from r²SCAN missed 12 measured band gaps by 0.4 eV on average, either way, and lay 0.3 above 13 edges of absorption."}, "notes": ["For the gap with spin–orbit coupling, each band edge is moved as the coupling moves it in r²SCAN.", "The DFT code gives the quasiparticle levels, and our own scripts extrapolate them in plane waves and k-points and interpolate them onto a denser mesh of k-points."], "caution": "The crystal's structure or ground state is in some doubt; see the notes after the results.", "values": {"band_gap_eV": 1.99, "gap_type": "indirect", "valence_top_at": "Γ", "conduction_bottom_at": "M", "least_direct_gap_eV": 2.3, "least_direct_gap_at": "Γ", "numerical_error_eV": 0.05, "quasiparticle_weight_at_valence_top": 0.78, "quasiparticle_weight_at_conduction_bottom": 0.79, "gap_between_the_same_states_in_r²SCAN_eV": 1.4, "gap_between_the_same_states_with_bare_exchange_eV": 6.1, "band_gap_with_spin_orbit_eV": 1.79, "least_direct_gap_with_spin_orbit_eV": 2.09}, "structure": {"cell": {"a": 4.216, "c": 12.336}, "sites": [["Sr", "2b", "1/3", "2/3", 0], ["Ga", "2a", 0, 0, 0.2012], ["Sb", "2b", "1/3", "2/3", 0.2857], ["O", "2a", 0, 0, 0.0501]], "relaxed_in": "r²SCAN", "starting_structure": "a guess, made by putting other elements into another crystal's structure, and relaxing or resizing it with learned potentials"}, "ground_state": {"method": "r²SCAN", "program": "dft", "energy_above_hull_meV_per_atom": 7, "band_gap_eV": 1.4, "band_gap_with_spin_orbit_eV": 1.19, "magnetic_order": "none"}, "notes_on_the_results": {"notes": ["On 72 k-points, with the screening and the empty bands cut off at 100 eV, G₀W₀'s gap is an unconverged 1.92 eV. Extrapolating the mesh, from 50 and 72 points, changes that by +0.01 eV. Extrapolating the basis, by runs with harder PAW files and cutoffs of up to 260 eV on a coarser mesh, and by a remainder that is fitted to higher cutoffs in small cells, changes it by +0.06 eV. The numerical error is about ±0.05 eV, mostly from the basis.", "The remaining notes are on the crystal's structure and ground state.", "The crystal lies 7 meV per atom above another structure of this formula, one from our own calculations in space group R3m."]}, "run_times": {"this_property": ["G₀W₀@r²SCAN quasiparticle energies with their ground state, 5 runs (8 atoms): from 7 s (4 k-points, 475 bands, 100 eV screening cutoff) to 70 s (4 k-points, 1,866 bands, 260 eV screening cutoff) on 4 vCPUs (AMD EPYC), summing to 2.9 min.", "G₀W₀@r²SCAN quasiparticle energies with their ground state (8 atoms, 72 k-points, 475 bands, 100 eV screening cutoff): 27 s on 16 vCPUs (AMD EPYC).", "r²SCAN single point with band energies (8 atoms, 72 k-points, bands at 10 k-points): 8 s on 4 vCPUs (AMD EPYC).", "r²SCAN+SOC single point with band energies (8 atoms, 72 k-points, with a search for the band edges over many further k-points): 9 s on 16 vCPUs (AMD EPYC).", "Together these used 22 vCPU-minutes."]}}